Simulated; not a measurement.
{"property": "nucleation of a metal on a surface: a small cluster, flat against heaped", "metal": "In", "atoms": 3, "substrate": "Si(100)-(2×1), with one H on each dimer atom", "series": ["In clusters on Si(100)-(2×1), with one H on each dimer atom, by the number of atoms", "Clusters of 3 atoms on Si(100)-(2×1), with one H on each dimer atom, by the metal", "Clusters of 3 In atoms, by the substrate"], "slab": "The slab was cut from the bulk crystal, with 7 atomic layers and an H-capped back. The lowest 2 layers and their H are held. Its cell has 80 atoms. This is the flat monohydride, whereas a wafer that was last cleaned in HF is rougher and richer in H.", "method": "Plane-wave PAW DFT, with a dipole correction, a 2×2 k-mesh shifted off Γ and 0.03 eV of Gaussian smearing, from which the energies are extrapolated to none. r²SCAN+rVV10 (cutoff 510 eV) chose the structures. PBEsol (510 eV) and rev-vdW-DF2 (510 eV) relaxed those again wherever they give a value, with no wider search. All are on r²SCAN+rVV10's lattice. In the DFT code each final energy had a search for lower electronic states with collinear spins, which doesn't try every magnetic order. There is no spin–orbit, zero-point or thermal term, and no vibrations were calculated. The free atom is in each method's lowest state, which needn't be the real atom's.", "search": "The learned potentials PET-MAD-S v1.6.0 and PET-OMat-S v1.0.0 (with D3) and a third one relaxed 390 random, grown and altered starts, and any that split or came within 4.3 Å of its periodic image was dropped. r²SCAN+rVV10 at 450 eV on a 1×1 k-mesh shifted off Γ began to relax 19 of their low structures, and went on with 12, of which 5 had the full settings. A potential also chose some of the relaxations' steps, but every structure here ends on DFT's own forces (at most 0.06 eV/Å, or 0.08 in the other relaxed methods).", "definitions": "A cluster is heaped if an atom sits on top of others, or stands over 1.2 Å above one and clearly further from the slab, so an upright one counts. Any other is called flat, and can be tilted, puckered or even three-dimensional. Either may be a saddle. One under which a bond of the slab has parted counts apart, as reacted. Reactions, alloying and defects weren't searched for. But for their difference, the energies are of the lower of flat and heaped, and a positive binding is a gain.", "known_errors": "This method missed our own marks against measurements. In r²SCAN+rVV10, dimers' binding on metals had a median error of 47% (0.09 eV; always guessing the measured median gives 34%), too strong in 6 of 14, with the right sign in 10 of 11 changes over 0.1 eV. Lone atoms' binding, nearly all on metals, had a median error of 26% (0.53 eV; always guessing the measured median gives 15%), too strong in 21 of 26, with the right sign in 48 of 62 changes over 0.1 eV. Whether the flat cluster of six is the lower gave the observed wetting in 50 of 59 pairs, and wrongly said 'wets' in 9 and 'does not wet' in 0, while guessing that metals alone are wetted gets 50. No nitride, silica or passivated face was among these. A search of twice the effort from another seed, on 25 random pairs of this sort, ended over 0.1 eV lower for 8 of 129 structures and as much higher for 1 (by at most 1.2 eV, or 11% of that one's binding against free atoms). It found 6 forms that the first hadn't, and missed 3. With a denser mesh (and a metal one layer thicker) or a wider sheet, the binding per atom of 12 clusters of four against free atoms moved by at most 0.09 eV (2%). Heaped less flat moved by at most 0.11 eV (10% of its mean size), but for one case whose new search missed the lowest heap, by 2.0 eV.", "doubts": ["Some of these results are doubtful; see the notes after them."], "note": "Its flat form's atoms differ in height by 1.9 Å, so that form isn't a level layer.", "energies_eV": {"heaped less flat, for the whole cluster (positive if flat is lower)": {"r²SCAN+rVV10": 0.62, "PBEsol": 0.85, "rev-vdW-DF2": 0.59}, "binding per atom, against lone adatoms": {"r²SCAN+rVV10": 0.42, "PBEsol": 0.23, "rev-vdW-DF2": 0.33}, "binding of the last atom, against a lone adatom": {"r²SCAN+rVV10": 0.7, "PBEsol": 0.51, "rev-vdW-DF2": 0.53}, "binding per atom, against free atoms": {"r²SCAN+rVV10": 1.51, "PBEsol": 1.68, "rev-vdW-DF2": 1.43}}, "agreement_on_the_sign": {"heaped less flat, for the whole cluster (positive if flat is lower)": "all 3 methods agree", "binding per atom, against lone adatoms": "all 3 methods agree"}, "reacted_over_the_lowest_intact_in_r²SCAN+rVV10_eV": -0.35, "structures_in_r²SCAN+rVV10": {"surface_cell_ang": [[10.87, 0.0], [0.0, 10.87]], "flat": {"shape": "planar", "raised_atoms": 0, "distances_between_neighbours_ang": [3.1, 3.1, 3.44], "each_atom's_nearest_in_the_slab_ang": ["H 2.82, Si 2.84, Si 2.88, H 3.16", "H 2.74, H 2.80, Si 3.09, H 3.14", "H 2.10"], "heights_over_the_clean_slab's_highest_atom_but_H_ang": [1.29, 1.4, 3.18], "largest_move_of_a_slab_atom_but_H_ang": 0.36, "bader_charge_e": 0.89, "atoms'_Hirshfeld_moments_muB": [0.1, 0.3, 0.3], "moment_of_the_cell_muB": 1.0, "highest_filled_and_lowest_empty_level_on_the_mesh_from_the_vacuum_eV": [-4.09, -3.49], "binding_within_the_cluster_lifted_off_and_frozen_eV": 3.07, "binding_of_that_frozen_cluster_to_the_slab_eV": 1.48, "distance_to_its_periodic_image_ang": 8.5, "atoms_from_its_middle_ang": ["In 1.56 0.90 -0.67", "In -0.67 -1.71 -0.56", "In -0.89 0.81 1.23"], "nearest_slab_atoms_ang": ["H -2.18 0.64 -0.43", "H -3.41 -1.86 -0.57", "H 2.10 3.67 -0.57", "Si 0.85 2.12 -3.13", "Si -1.13 1.21 -1.64", "Si -1.89 -0.51 -3.14", "H 2.44 -2.14 -0.55", "H -0.29 -4.87 -0.54", "Si 1.76 3.99 -2.00", "Si -3.72 -1.46 -1.99"]}, "heaped": {"shape": "planar", "raised_atoms": 1, "distances_between_neighbours_ang": [2.92, 2.96, 3.46], "each_atom's_nearest_in_the_slab_ang": ["H 3.81", "H 2.38", "H 2.85, H 2.86, H 3.01, H 3.04"], "heights_over_the_clean_slab's_highest_atom_but_H_ang": [4.33, 3.7, 1.45], "largest_move_of_a_slab_atom_but_H_ang": 0.06, "bader_charge_e": 0.29, "atoms'_Hirshfeld_moments_muB": [0.9, 0.8, 0.6], "moment_of_the_cell_muB": 3.0, "highest_filled_and_lowest_empty_level_on_the_mesh_from_the_vacuum_eV": [-4.07, -3.66], "binding_within_the_cluster_lifted_off_and_frozen_eV": 3.15, "binding_of_that_frozen_cluster_to_the_slab_eV": 0.77, "distance_to_its_periodic_image_ang": 8.0, "atoms_from_its_middle_ang": ["In -0.15 1.06 1.17", "In -0.10 -1.83 0.54", "In 0.25 0.78 -1.71"], "nearest_slab_atoms_ang": ["H 0.48 -2.07 -1.76", "H -2.60 1.06 -1.75", "H 3.25 0.78 -1.75", "H 0.21 3.82 -1.74", "Si 1.76 -0.50 -4.33", "Si -1.08 2.32 -4.33"]}, "reacted": {"shape": "planar", "distances_between_neighbours_ang": [3.21, 3.23, 3.25], "each_atom's_nearest_in_the_slab_ang": ["H 2.01", "H 1.99", "H 2.87, H 2.96, Si 3.13, Si 3.16"], "heights_over_the_clean_slab's_highest_atom_but_H_ang": [2.96, 1.77, 1.38], "slab_bonds_parted": {"H–Si": 1}, "largest_move_of_a_slab_atom_but_H_ang": 0.1, "bader_charge_e": 1.07, "atoms'_Hirshfeld_moments_muB": [0.2, 0.1, 0.2], "moment_of_the_cell_muB": 1.0, "highest_filled_and_lowest_empty_level_on_the_mesh_from_the_vacuum_eV": [-4.04, -3.56], "distance_to_its_periodic_image_ang": 7.9, "atoms_from_its_middle_ang": ["In 1.37 -0.87 0.92", "In -1.66 -0.83 -0.26", "In 0.29 1.71 -0.66"], "nearest_slab_atoms_ang": ["H -0.40 -1.82 0.92", "H -2.28 -3.50 -0.65", "H 3.15 1.95 -0.65", "Si 0.80 -1.10 -1.94", "H -2.61 2.30 -0.62", "Si 1.72 0.65 -3.27", "H 2.91 -3.24 -0.67", "Si -0.96 -2.03 -3.26", "H 0.16 5.01 -0.62"]}}, "lone_adatom": {"binding_against_the_free_atom_eV": {"r²SCAN+rVV10": 1.1, "PBEsol": 1.45, "rev-vdW-DF2": 1.1}, "in_r²SCAN+rVV10": {"each_atom's_nearest_in_the_slab_ang": ["H 2.89, H 2.89, H 2.89, H 2.90, Si 3.17, Si 3.18"], "heights_over_the_clean_slab's_highest_atom_but_H_ang": [1.3], "largest_move_of_a_slab_atom_but_H_ang": 0.06, "bader_charge_e": 0.46, "atoms'_Hirshfeld_moments_muB": [0.3], "moment_of_the_cell_muB": 1.0, "highest_filled_and_lowest_empty_level_on_the_mesh_from_the_vacuum_eV": [-3.53, -3.39]}}, "free_atom's_unpaired_electrons": {"r²SCAN+rVV10": 1.0, "PBEsol": 1.0, "rev-vdW-DF2": 1.0, "HSE06+D3(BJ)": 1.0}, "clean_slab_in_r²SCAN+rVV10": {"band_edges_from_the_vacuum_on_a_2x2_mesh_through_Gamma_eV": [-5.19, -3.77]}, "other_runs": "Those of the lone adatom, the clean slab and the other references are in this pair's record of two atoms, and each smaller cluster's in its own.", "notes_on_the_results": {"doubts": ["With 2 and 3 In a reacted structure lies lower in r²SCAN+rVV10, so the intact ones that the energies use are only metastable.", "The program questioned the state or energy of the lone adatom in HSE06+D3(BJ) (dispersion_reference_change) and the flat cluster of 2 in HSE06+D3(BJ) (dispersion_reference_change)."]}, "run_times": ["relaxations with a learned potential, and not DFT, 4 runs (83 atoms): 2 to 13 s each on one shared H100.", "search for a cluster's structures on the learned potential PET-MAD-S v1.6.0 (83 atoms): 624 s on 8 vCPUs (AMD EPYC).", "search for a cluster's structures on the learned potential PET-OMat-S v1.0.0 (83 atoms): 220 s on 8 vCPUs (Intel Xeon).", "r²SCAN+rVV10 points of a first look at a cluster, in the DFT code, 9 runs (83 atoms): 58 to 259 s each on 8 vCPUs (AMD EPYC, AMD EPYC 9755, Intel Xeon).", "r²SCAN+rVV10 points of a first look at a cluster (first steps chosen on PET-MAD-S v1.6.0, corrected to them), in the DFT code, 3 runs (83 atoms): 80 to 188 s each on 8 vCPUs (AMD EPYC 9755, Intel Xeon).", "r²SCAN+rVV10 points of a first look at a cluster (first steps chosen on PET-OMat-S v1.0.0, corrected to them), in the DFT code, 7 runs (83 atoms): 69 to 182 s each on 8 vCPUs (AMD EPYC, AMD EPYC 9755).", "r²SCAN+rVV10 points that relax a cluster (first steps chosen on PET-MAD-S v1.6.0, corrected to them), in the DFT code, 2 runs (83 atoms): 125 to 697 s each on 8 vCPUs (Intel Xeon).", "r²SCAN+rVV10 points that relax a cluster (first steps chosen on PET-OMat-S v1.0.0, corrected to them), in the DFT code, 4 runs (83 atoms): 79 to 271 s each on 8 vCPUs (AMD EPYC, Intel Xeon).", "r²SCAN+rVV10 points that relax a cluster, in the DFT code, 3 runs (83 atoms): 34 to 238 s each on 8 vCPUs (AMD EPYC, Intel Xeon).", "r²SCAN+rVV10 points that relax a cluster, with the search for lower states, in the DFT code, 5 runs (83 atoms): 200 to 1,462 s each on 16 vCPUs (AMD EPYC, Intel Xeon).", "PBEsol points that relax a cluster, with the search for lower states, in the DFT code, 2 runs (83 atoms): 105 to 263 s each on 16 vCPUs (AMD EPYC, Intel Xeon).", "rev-vdW-DF2 points that relax a cluster, with the search for lower states, in the DFT code, 2 runs (83 atoms): 121 to 181 s each on 16 vCPUs (AMD EPYC).", "r²SCAN+rVV10 single points of a cluster lifted off its slab, with the search for lower states, in the DFT code, 2 runs (3 atoms): 206 to 355 s each on 8 vCPUs (Intel Xeon)."]}